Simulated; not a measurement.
{"material": "F-43m AlP(100) on I-42m Cu₂HgSiTe₄(001)", "family": "junctions of semiconductors and insulators", "design": {"substrate": "Cu2HgSiTe4", "film": "AlP", "fit": 1}, "method": "One abrupt interface between two stoichiometric slabs in vacuum, at 0 K, with the film strained to the substrate. Indices are on the axes of each space group's standard setting. Each crystal was relaxed beforehand in r²SCAN+rVV10 in VASP. The learned potential PET-MAD ranked its faces and endings, and with D3 chose the arrangement, and but for magnetic metals and some other magnets set the film's thinning and inner displacements and each slab's far face, which DFT holds as they are. r²SCAN+rVV10 in our DFT code (PAW, 480 eV, dipole correction) relaxed up to 6 Å on each side of the interface, and the same atoms of each slab alone, for up to three pairs of endings. The values are those of the pair with the highest work of separation less the cost of its two cuts, which is the potential's less what the bare slabs gain in DFT. Band edges are those of the unstrained bulk crystals in HSE06, plus any spin–orbit shift from r²SCAN in VASP, lined up by the atoms' potentials in each slab's middle, and followed to the interface along any field there.", "check_against_measurements": {"summary": "The valence offsets were compared with published measurements on 103 pairs, whatever face was measured, and the conduction offsets on 40, many of them derived from measured gaps. They were 0.91 and 0.93 eV off (root mean square). Half of the valence offsets were within 0.38 eV, but 19 missed by over 1 eV, and the worst by 3.9 eV. Sorted afterwards, those with a face that is said to be made neutral by a partly filled plane, or with a warning of a field, did no better than predicting no change, and those with a gap of over 6 eV were about 1.2 eV off. The work and the dipole are unchecked. About a fifth of the library was added after this comparison: most of its magnets, ordered alloys and semimetals, every crystal of over 24 atoms, and those with Pr, Nd or a noble gas.", "properties": {"valence offset": {"bar": "missed, with a mean error in a change of 0.92 eV, against a bar of 0.35 and 1.76 for predicting no change", "least_change_taken_as_resolved": "0.95 eV"}, "conduction offset": {"bar": "missed, with a mean error in a change of 0.70 eV, against a bar of 0.35 and 1.42 for predicting no change", "least_change_taken_as_resolved": "0.95 eV"}}}, "warnings": ["Spin–orbit coupling may close or invert Cu₂HgSiTe₄'s gap, which these edges don't allow for, so they may be out by a few tenths of an eV.", "Nothing tests how far the two crystals would react in time, or whether this interface could be grown. Other faces, endings or oxygen contents can give very different values."], "caution": "Some of these results are doubtful; see the notes after them.", "substrate": {"formula": "Cu2HgSiTe4", "space_group": "I-42m", "lattice_lengths_A": [6.121, 6.121, 11.793], "face": "(001)", "cells_in_the_ending": 1, "outer_planes_before_relaxing": "Cu, Te₂ at 1.4 Å, HgSi at 2.9 Å (the cut goes through a plane of Cu₂, and leaves it partly filled, with Cu)", "on_the_relaxed_bare_face": "each element's outermost atom lies at a depth of 0.0 Å for Cu, 0.0 Å for Te, 1.6 Å for Hg and 1.7 Å for Si", "hse06_gap_eV": 0.69, "r2scan_rvv10_gap_without_spin_orbit_coupling_eV": 0.3, "spin_orbit_coupling_included": true, "bare_ionisation_energy_eV": 4.79, "bare_electron_affinity_eV": 4.1}, "film": {"formula": "AlP", "space_group": "F-43m", "lattice_lengths_A": [5.464, 5.464, 5.464], "face": "(100)", "cells_in_the_ending": 2, "outer_planes_before_relaxing": "Al, P₂ at 1.4 Å, Al₂ at 2.7 Å", "on_the_relaxed_bare_face": "each element's outermost atom lies at a depth of 0.0 Å for Al and 0.0 Å for P", "note": "The lattice lengths are the unstrained crystal's, and the bare levels the strained film's.", "hse06_gap_eV": 2.27, "r2scan_rvv10_gap_without_spin_orbit_coupling_eV": 1.86, "spin_orbit_coupling_included": false, "bare_ionisation_energy_eV": 6.14, "bare_electron_affinity_eV": 3.87}, "fit": "10 cells of AlP(100) on 4 of Cu₂HgSiTe₄(001), with [02-1] along [100], in 149.9 Å² and 268 atoms; the film is strained by +0.2% and +0.2% in the plane and −0.2% along its normal", "values": {"valence_offset_eV": -0.65, "conduction_offset_eV": 0.92, "work_of_separation_J_per_m2": 0.67, "shortest_distance_across_A": 2.22, "interface_dipole_eV": 0.69, "alignment": "straddling (type I), with the lower conduction edge in Cu₂HgSiTe₄ and the higher valence edge in Cu₂HgSiTe₄"}, "standard_errors": {}, "definitions": {"valence_offset_eV": "The film's valence edge less the substrate's.", "conduction_offset_eV": "The film's conduction edge less the substrate's.", "work_of_separation_J_per_m2": "The energy to part the interface into two relaxed slabs, with the film still strained.", "shortest_distance_across_A": "The shortest distance between an atom of the substrate and one of the film.", "interface_dipole_eV": "How far joining raises the film's levels against the substrate's, from where a common vacuum level puts them."}, "search": ["the learned potential PET-MAD, with D3's dispersion, relaxed 64 placings of 2 pairs of endings, and has a work of separation of 0.65 J/m² for this one", "Cu₂HgSiTe₄ ends, before relaxing and in one cell of its face, in Cu, Te₂ at 1.4 Å, HgSi at 2.9 Å (the cut goes through a plane of Cu₂, and leaves it partly filled, with Cu)", "AlP(100) is made neutral by a partly filled outer plane, and ends, before relaxing and in 2 cells of its face, in Al, P₂ at 1.4 Å, Al₂ at 2.7 Å"], "other_endings": ["in the same DFT with AlP ending in P, Al₂ at 1.4 Å, P₂ at 2.7 Å, which ranks 0.38 J/m² behind: valence offset −1.36 eV, conduction offset +0.21 eV, dipole +1.22 eV and work of separation 0.59 J/m², with a bare ionisation energy of 7.38 eV for AlP and P–Cu nearest across (its joined cell's furthest atom, of P, moved 1.28 Å; less sure, for states deep in a bare slab's gap, a rearranged joined cell and a rearranged bare slab)"], "bonding": "shortest distance across 2.22 Å (P–Cu, the film's atom first); contacts within 1.17 times their covalent radii and 0.7 Å of both atoms' shortest: P–Cu 2.7 per nm² at 2.22–2.26 Å, Al–Cu 1.3 per nm² at 2.47–2.52 Å, Al–Te 2.7 per nm² at 2.77–2.85 Å", "structure": {"cell_A": [[12.243, 0.0, 0.0], [0.0, 12.243, 0.0], [0.0, 0.0, 53.76]], "symbols": "Cu Te Te Hg Si Te Te Cu Cu Te Te Hg Si Te Te Cu Cu Te Te Hg Si Te Te Cu Cu Te Te Hg Si Te Te Cu Cu Te Te Hg Si Te Te Cu Cu Te Te Hg Si Te Te Cu Cu Te Te Hg Si Te Te Cu Cu Te Te Hg Si Te Te Cu Cu Te Te Hg Si Te Te Cu Cu Te Te Hg Si Te Te Cu Cu Te Te Hg Si Te Te Cu Cu Te Te Hg Si Te Te Cu Cu Te Te Hg Si Te Te Cu Cu Te Te Hg Si Te Te Cu Cu Te Te Hg Si Te Te Cu Cu Te Te Hg Si Te Te Cu Al P P Al Al P P Al Al P P Al Al P P Al Al P P Al Al P P Al Al P P Al Al P P Al Al P P Al Al P P Al Al P P Al Al P P Al Al P P Al Al P P Al Al P P Al Al P P Al Al P P Al Al P P Al Al P P Al Al P P Al Al P P Al Al P P Al Al P P Al Al P P Al Al P P Al Al P P Al Al P P Al Al P P Al Al P P Al Al P P Al Al P P Al Al P P Al Al P P Al Al P P Al Al P P Al", "substrate_atoms": 128, "positions_from_the_learned_potential_A": [[3.06, 0.05, 6.63], [1.2, 4.62, 6.65], [4.97, 1.53, 6.65], [3.05, 3.05, 8.15], [12.24, 12.24, 8.32], [4.69, 4.71, 9.87], [1.43, 1.41, 9.88], [6.12, 3.06, 11.22], [3.06, 6.12, 11.22], [4.46, 1.66, 12.57], [1.66, 4.46, 12.57], [0.0, 0.0, 14.17], [3.06, 3.06, 14.17], [1.66, 1.66, 15.77], [4.46, 4.46, 15.77], [3.06, 0.0, 17.12], [0.0, 3.06, 17.12], [1.4, 4.72, 18.47], [4.72, 1.4, 18.47], [3.06, 3.06, 20.07], [0.0, 0.0, 20.07], [4.72, 4.72, 21.67], [1.4, 1.4, 21.67], [6.12, 3.06, 23.02], [3.06, 6.12, 23.02], [4.51, 1.62, 24.41], [1.66, 4.44, 24.42], [0.09, 0.13, 26.04], [3.06, 2.99, 25.99], [1.86, 1.54, 27.67], [4.37, 4.58, 27.56], [11.98, 2.61, 28.56], [3.06, 6.17, 6.63], [1.2, 10.75, 6.65], [4.97, 7.65, 6.65], [3.05, 9.17, 8.15], [12.24, 6.12, 8.32], [4.69, 10.83, 9.87], [1.43, 7.53, 9.88], [6.12, 9.18, 11.22], [3.06, 12.24, 11.22], [4.46, 7.78, 12.57], [1.66, 10.58, 12.57], [0.0, 6.12, 14.17], [3.06, 9.18, 14.17], [1.66, 7.78, 15.77], [4.46, 10.58, 15.77], [3.06, 6.12, 17.12], [0.0, 9.18, 17.12], [1.4, 10.84, 18.47], [4.72, 7.52, 18.47], [3.06, 9.18, 20.07], [0.0, 6.12, 20.07], [4.72, 10.84, 21.67], [1.4, 7.52, 21.67], [6.12, 9.18, 23.02], [3.06, 12.24, 23.02], [4.44, 7.78, 24.35], [1.61, 10.62, 24.34], [12.18, 6.05, 26.12], [2.85, 9.06, 25.87], [1.67, 7.67, 27.6], [4.29, 10.36, 27.54], [0.15, 9.42, 28.66], [9.18, 0.05, 6.63], [7.32, 4.62, 6.65], [11.09, 1.53, 6.65], [9.17, 3.05, 8.15], [6.12, 12.24, 8.32], [10.81, 4.71, 9.87], [7.55, 1.41, 9.88], [12.24, 3.06, 11.22], [9.18, 6.12, 11.22], [10.58, 1.66, 12.57], [7.78, 4.46, 12.57], [6.12, 0.0, 14.17], [9.18, 3.06, 14.17], [7.78, 1.66, 15.77], [10.58, 4.46, 15.77], [9.18, 0.0, 17.12], [6.12, 3.06, 17.12], [7.52, 4.72, 18.47], [10.84, 1.4, 18.47], [9.18, 3.06, 20.07], [6.12, 0.0, 20.07], [10.84, 4.72, 21.67], [7.52, 1.4, 21.67], [12.24, 3.06, 23.02], [9.18, 6.12, 23.02], [10.63, 1.61, 24.3], [7.8, 4.46, 24.34], [6.07, 12.22, 26.14], [9.32, 3.09, 25.85], [7.95, 1.7, 27.5], [10.47, 4.43, 27.63], [6.67, 3.63, 28.5], [9.18, 6.17, 6.63], [7.32, 10.75, 6.65], [11.09, 7.65, 6.65], [9.17, 9.17, 8.15], [6.12, 6.12, 8.32], [10.81, 10.83, 9.87], [7.55, 7.53, 9.88], [12.24, 9.18, 11.22], [9.18, 12.24, 11.22], [10.58, 7.78, 12.57], [7.78, 10.58, 12.57], [6.12, 6.12, 14.17], [9.18, 9.18, 14.17], [7.78, 7.78, 15.77], [10.58, 10.58, 15.77], [9.18, 6.12, 17.12], [6.12, 9.18, 17.12], [7.52, 10.84, 18.47], [10.84, 7.52, 18.47], [9.18, 9.18, 20.07], [6.12, 6.12, 20.07], [10.84, 10.84, 21.67], [7.52, 7.52, 21.67], [12.24, 9.18, 23.02], [9.18, 12.24, 23.02], [10.58, 7.83, 24.45], [7.72, 10.63, 24.42], [6.11, 6.12, 25.91], [9.2, 9.32, 26.01], [7.95, 7.64, 27.5], [10.55, 10.81, 27.65], [5.67, 8.48, 28.54], [11.14, 3.49, 47.09], [2.03, 6.32, 47.13], [10.44, 5.56, 47.13], [1.33, 2.27, 45.73], [0.11, 5.95, 45.73], [11.76, 7.79, 44.34], [0.7, 4.1, 44.34], [1.34, 8.39, 42.97], [2.56, 4.72, 42.99], [1.94, 6.56, 41.62], [10.51, 5.33, 41.62], [3.78, 7.17, 40.26], [0.11, 5.94, 40.26], [11.74, 7.78, 38.89], [0.72, 4.11, 38.89], [11.13, 3.5, 37.53], [2.56, 4.72, 37.53], [1.94, 6.56, 36.17], [10.51, 5.33, 36.17], [3.79, 7.19, 34.81], [0.11, 5.94, 34.82], [11.81, 7.76, 33.38], [0.63, 4.11, 33.36], [1.52, 8.42, 32.04], [2.63, 4.72, 32.11], [2.12, 6.57, 30.72], [10.33, 5.33, 30.72], [0.11, 5.93, 31.49], [1.34, 8.39, 47.09], [4.47, 11.21, 47.13], [0.65, 10.46, 47.13], [3.78, 7.17, 45.73], [2.55, 10.84, 45.73], [1.96, 0.44, 44.34], [3.15, 9.0, 44.34], [3.78, 1.05, 42.97], [5.01, 9.62, 42.99], [4.39, 11.45, 41.62], [0.72, 10.23, 41.62], [6.23, 12.06, 40.26], [2.56, 10.84, 40.26], [1.94, 0.43, 38.89], [3.17, 9.0, 38.89], [1.33, 8.39, 37.53], [5.01, 9.62, 37.53], [4.39, 11.45, 36.17], [0.72, 10.23, 36.17], [6.23, 12.07, 34.8], [2.54, 10.88, 34.81], [1.88, 0.44, 33.41], [3.23, 9.06, 33.49], [3.77, 1.09, 32.13], [5.03, 9.73, 32.09], [4.72, 11.66, 30.78], [0.81, 10.21, 30.62], [2.86, 10.89, 29.83], [6.24, 5.94, 47.09], [9.37, 8.76, 47.13], [5.54, 8.01, 47.13], [8.68, 4.72, 45.73], [7.45, 8.39, 45.73], [6.86, 10.24, 44.34], [8.05, 6.55, 44.34], [8.68, 10.84, 42.97], [9.9, 7.17, 42.99], [9.29, 9.0, 41.62], [5.62, 7.78, 41.62], [11.13, 9.62, 40.26], [7.45, 8.39, 40.26], [6.84, 10.23, 38.89], [8.07, 6.56, 38.89], [6.23, 5.94, 37.53], [9.9, 7.17, 37.53], [9.29, 9.0, 36.17], [5.62, 7.78, 36.17], [11.14, 9.63, 34.79], [7.44, 8.39, 34.83], [6.87, 10.22, 33.49], [8.01, 6.55, 33.47], [8.7, 10.82, 32.1], [9.82, 7.17, 32.1], [9.62, 9.09, 30.76], [5.48, 7.81, 30.7], [7.62, 8.4, 30.12], [8.69, 10.84, 47.09], [11.82, 1.42, 47.13], [7.99, 0.66, 47.13], [11.13, 9.62, 45.73], [9.9, 1.05, 45.73], [9.31, 2.89, 44.34], [10.5, 11.45, 44.34], [11.13, 3.5, 42.97], [0.11, 12.06, 42.99], [11.74, 1.66, 41.62], [8.07, 0.43, 41.62], [1.33, 2.27, 40.26], [9.9, 1.05, 40.26], [9.29, 2.88, 38.89], [10.51, 11.45, 38.89], [8.68, 10.84, 37.53], [0.11, 12.06, 37.53], [11.74, 1.66, 36.17], [8.07, 0.43, 36.17], [1.32, 2.27, 34.78], [9.91, 1.02, 34.8], [9.23, 2.83, 33.47], [10.57, 11.46, 33.41], [10.92, 3.43, 31.98], [0.1, 12.09, 31.93], [11.56, 1.63, 30.51], [7.79, 0.22, 30.73], [9.63, 0.7, 29.52], [3.79, 1.04, 47.09], [6.92, 3.87, 47.13], [3.09, 3.11, 47.13], [6.23, 12.06, 45.73], [5.0, 3.5, 45.73], [4.41, 5.34, 44.34], [5.6, 1.65, 44.34], [6.23, 5.94, 42.97], [7.45, 2.27, 42.99], [6.84, 4.11, 41.62], [3.17, 2.88, 41.62], [8.68, 4.72, 40.26], [5.01, 3.5, 40.26], [4.39, 5.33, 38.89], [5.62, 1.66, 38.89], [3.78, 1.05, 37.53], [7.45, 2.27, 37.53], [6.84, 4.11, 36.17], [3.17, 2.88, 36.17], [8.67, 4.7, 34.8], [5.02, 3.5, 34.82], [4.43, 5.35, 33.48], [5.62, 1.68, 33.48], [6.22, 5.95, 32.03], [7.44, 2.16, 32.04], [6.97, 4.12, 30.68], [2.85, 2.79, 30.79], [4.81, 3.56, 30.12]], "relaxed_positions_A": [[3.06, 0.05, 6.63], [1.2, 4.62, 6.65], [4.97, 1.53, 6.65], [3.05, 3.05, 8.15], [12.24, 12.24, 8.32], [4.69, 4.71, 9.87], [1.43, 1.41, 9.88], [6.12, 3.06, 11.22], [3.06, 6.12, 11.22], [4.46, 1.66, 12.57], [1.66, 4.46, 12.57], [0.0, 0.0, 14.17], [3.06, 3.06, 14.17], [1.66, 1.66, 15.77], [4.46, 4.46, 15.77], [3.06, 0.0, 17.12], [0.0, 3.06, 17.12], [1.4, 4.72, 18.47], [4.72, 1.4, 18.47], [3.06, 3.06, 20.07], [0.0, 0.0, 20.07], [4.72, 4.72, 21.67], [1.4, 1.4, 21.67], [6.12, 3.06, 23.02], [3.06, 6.12, 23.02], [4.52, 1.63, 24.4], [1.66, 4.45, 24.41], [0.08, 0.11, 26.02], [3.06, 3.0, 25.98], [1.85, 1.53, 27.64], [4.39, 4.58, 27.55], [12.03, 2.63, 28.57], [3.06, 6.17, 6.63], [1.2, 10.75, 6.65], [4.97, 7.65, 6.65], [3.05, 9.17, 8.15], [12.24, 6.12, 8.32], [4.69, 10.83, 9.87], [1.43, 7.53, 9.88], [6.12, 9.18, 11.22], [3.06, 12.24, 11.22], [4.46, 7.78, 12.57], [1.66, 10.58, 12.57], [0.0, 6.12, 14.17], [3.06, 9.18, 14.17], [1.66, 7.78, 15.77], [4.46, 10.58, 15.77], [3.06, 6.12, 17.12], [0.0, 9.18, 17.12], [1.4, 10.84, 18.47], [4.72, 7.52, 18.47], [3.06, 9.18, 20.07], [0.0, 6.12, 20.07], [4.72, 10.84, 21.67], [1.4, 7.52, 21.67], [6.12, 9.18, 23.02], [3.06, 12.24, 23.02], [4.44, 7.78, 24.33], [1.61, 10.62, 24.33], [12.18, 6.06, 26.12], [2.87, 9.07, 25.88], [1.7, 7.67, 27.6], [4.3, 10.38, 27.54], [0.19, 9.43, 28.62], [9.18, 0.05, 6.63], [7.32, 4.62, 6.65], [11.09, 1.53, 6.65], [9.17, 3.05, 8.15], [6.12, 12.24, 8.32], [10.81, 4.71, 9.87], [7.55, 1.41, 9.88], [12.24, 3.06, 11.22], [9.18, 6.12, 11.22], [10.58, 1.66, 12.57], [7.78, 4.46, 12.57], [6.12, 0.0, 14.17], [9.18, 3.06, 14.17], [7.78, 1.66, 15.77], [10.58, 4.46, 15.77], [9.18, 0.0, 17.12], [6.12, 3.06, 17.12], [7.52, 4.72, 18.47], [10.84, 1.4, 18.47], [9.18, 3.06, 20.07], [6.12, 0.0, 20.07], [10.84, 4.72, 21.67], [7.52, 1.4, 21.67], [12.24, 3.06, 23.02], [9.18, 6.12, 23.02], [10.63, 1.62, 24.3], [7.8, 4.46, 24.34], [6.08, 12.23, 26.1], [9.32, 3.09, 25.87], [7.95, 1.7, 27.52], [10.5, 4.43, 27.64], [6.65, 3.64, 28.48], [9.18, 6.17, 6.63], [7.32, 10.75, 6.65], [11.09, 7.65, 6.65], [9.17, 9.17, 8.15], [6.12, 6.12, 8.32], [10.81, 10.83, 9.87], [7.55, 7.53, 9.88], [12.24, 9.18, 11.22], [9.18, 12.24, 11.22], [10.58, 7.78, 12.57], [7.78, 10.58, 12.57], [6.12, 6.12, 14.17], [9.18, 9.18, 14.17], [7.78, 7.78, 15.77], [10.58, 10.58, 15.77], [9.18, 6.12, 17.12], [6.12, 9.18, 17.12], [7.52, 10.84, 18.47], [10.84, 7.52, 18.47], [9.18, 9.18, 20.07], [6.12, 6.12, 20.07], [10.84, 10.84, 21.67], [7.52, 7.52, 21.67], [12.24, 9.18, 23.02], [9.18, 12.24, 23.02], [10.59, 7.83, 24.44], [7.72, 10.62, 24.41], [6.11, 6.11, 25.86], [9.21, 9.32, 26.01], [7.94, 7.64, 27.49], [10.56, 10.8, 27.64], [5.66, 8.46, 28.51], [11.13, 3.49, 47.11], [2.02, 6.32, 47.15], [10.43, 5.56, 47.15], [1.33, 2.27, 45.74], [0.1, 5.95, 45.75], [11.75, 7.79, 44.36], [0.7, 4.11, 44.36], [1.33, 8.4, 42.98], [2.55, 4.72, 43.01], [1.94, 6.56, 41.64], [10.51, 5.33, 41.64], [3.77, 7.17, 40.27], [0.1, 5.95, 40.27], [11.73, 7.78, 38.91], [0.71, 4.11, 38.91], [11.12, 3.5, 37.55], [2.55, 4.72, 37.55], [1.94, 6.56, 36.18], [10.51, 5.33, 36.18], [3.78, 7.19, 34.82], [0.1, 5.94, 34.83], [11.8, 7.77, 33.39], [0.62, 4.1, 33.37], [1.51, 8.41, 32.03], [2.62, 4.72, 32.12], [2.1, 6.55, 30.71], [10.34, 5.34, 30.73], [0.1, 5.93, 31.53], [1.34, 8.39, 47.11], [4.47, 11.22, 47.15], [0.64, 10.46, 47.15], [3.78, 7.17, 45.74], [2.55, 10.85, 45.75], [1.95, 0.44, 44.36], [3.15, 9.0, 44.36], [3.78, 1.05, 42.98], [5.0, 9.62, 43.01], [4.39, 11.46, 41.64], [0.71, 10.23, 41.64], [6.22, 12.07, 40.27], [2.55, 10.84, 40.27], [1.94, 0.44, 38.91], [3.16, 9.01, 38.91], [1.33, 8.4, 37.55], [5.0, 9.62, 37.55], [4.39, 11.46, 36.18], [0.71, 10.23, 36.18], [6.23, 12.07, 34.82], [2.54, 10.88, 34.82], [1.88, 0.44, 33.42], [3.22, 9.06, 33.49], [3.76, 1.08, 32.14], [5.02, 9.74, 32.09], [4.69, 11.67, 30.76], [0.78, 10.21, 30.61], [2.82, 10.9, 29.85], [6.23, 5.94, 47.11], [9.36, 8.77, 47.15], [5.54, 8.01, 47.15], [8.67, 4.72, 45.74], [7.44, 8.4, 45.75], [6.85, 10.24, 44.36], [8.04, 6.55, 44.36], [8.67, 10.84, 42.98], [9.9, 7.17, 43.01], [9.28, 9.01, 41.64], [5.61, 7.78, 41.64], [11.12, 9.62, 40.27], [7.45, 8.4, 40.27], [6.84, 10.23, 38.91], [8.06, 6.56, 38.91], [6.22, 5.95, 37.55], [9.9, 7.17, 37.55], [9.28, 9.01, 36.18], [5.61, 7.78, 36.18], [11.13, 9.64, 34.8], [7.43, 8.39, 34.83], [6.86, 10.22, 33.49], [8.01, 6.55, 33.48], [8.7, 10.83, 32.11], [9.81, 7.18, 32.11], [9.62, 9.1, 30.76], [5.46, 7.82, 30.67], [7.6, 8.42, 30.12], [8.68, 10.84, 47.11], [11.81, 1.42, 47.15], [7.98, 0.66, 47.15], [11.12, 9.62, 45.74], [9.89, 1.05, 45.75], [9.3, 2.89, 44.36], [10.49, 11.45, 44.36], [11.12, 3.5, 42.98], [0.1, 12.07, 43.01], [11.73, 1.66, 41.64], [8.06, 0.44, 41.64], [1.33, 2.27, 40.27], [9.9, 1.05, 40.27], [9.28, 2.89, 38.91], [10.51, 11.46, 38.91], [8.67, 10.84, 37.55], [0.1, 12.07, 37.55], [11.73, 1.66, 36.18], [8.06, 0.44, 36.18], [1.32, 2.26, 34.8], [9.91, 1.02, 34.81], [9.22, 2.82, 33.47], [10.57, 11.46, 33.42], [10.91, 3.43, 31.98], [0.1, 12.09, 31.94], [11.59, 1.64, 30.52], [7.76, 0.2, 30.7], [9.64, 0.76, 29.61], [3.78, 1.04, 47.11], [6.92, 3.87, 47.15], [3.09, 3.11, 47.15], [6.23, 12.07, 45.74], [5.0, 3.5, 45.75], [4.4, 5.34, 44.36], [5.59, 1.66, 44.36], [6.23, 5.95, 42.98], [7.45, 2.27, 43.01], [6.84, 4.11, 41.64], [3.16, 2.89, 41.64], [8.67, 4.72, 40.27], [5.0, 3.5, 40.27], [4.39, 5.33, 38.91], [5.61, 1.66, 38.91], [3.77, 1.05, 37.55], [7.45, 2.27, 37.55], [6.84, 4.11, 36.18], [3.16, 2.89, 36.18], [8.66, 4.7, 34.81], [5.02, 3.5, 34.83], [4.43, 5.35, 33.48], [5.62, 1.68, 33.47], [6.22, 5.95, 32.02], [7.45, 2.14, 32.02], [6.98, 4.11, 30.66], [2.84, 2.79, 30.78], [4.82, 3.55, 30.14]], "largest_force_eV_per_A": 0.075}, "notes_on_the_results": {"known_limit": "Our DFT code often warns that a k-mesh, which is shifted off Γ, lacks the crystal's symmetry. For 107 bulk crystals with that warning, the HSE06 gaps were within 0.1 eV of VASP's. Its effect on the slabs is untested. ", "warnings": ["Cu₂HgSiTe₄'s bare levels, and so the dipole, are those of its partly filled plane, and may be far from a real surface's. So may the line-up, where the crystals hardly bond.", "AlP's bare levels, and so the dipole, are those of its partly filled plane, and may be far from a real surface's. So may the line-up, where the crystals hardly bond.", "The joined cell has rearranged, moving an atom of Al in AlP by 2.2 Å, and another search could end elsewhere.", "Alone, the slab of Cu₂HgSiTe₄ has rearranged, moving an atom of Cu by 1.3 Å. Its bare levels are that slab's, and the work is measured against it.", "Alone, the slab of AlP has rearranged, moving an atom of Al by 1.3 Å. Its bare levels are that slab's, and the work is measured against it."]}, "run_times": ["structure search with the learned potential PET-MAD and D3 (268 atoms): 845 s on 16 vCPUs (AMD EPYC).", "r²SCAN+rVV10 potentials and edges of a bulk crystal in our DFT code, 2 runs (2 to 8 atoms): 10 to 12 s each on 16 vCPUs (AMD EPYC).", "HSE06 band edges of a bulk crystal in our DFT code, 2 runs (2 to 8 atoms): 4 to 24 s each on 16 vCPUs (AMD EPYC).", "r²SCAN+rVV10 relaxation of a slab in our DFT code, 5 runs (128 to 268 atoms): 151 to 2,943 s each on 16 vCPUs (Intel Xeon).", "r²SCAN+rVV10 single point of a slab in our DFT code, 5 runs (128 to 268 atoms): 57 to 705 s each on 16 vCPUs (AMD EPYC, Intel Xeon)."]}